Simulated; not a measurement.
{"series": "A film of polar (Pca2₁) Hf₀.₅Zr₀.₅O₂ (001), 8 cation planes thick, at the polar bulk's lattice, between two like electrodes, polarised upwards, with one O vacancy between cation planes 3 and 4, on a site that is fourfold in the bulk", "what_changes": "both electrodes", "about": "These values are gathered from the members' own records, and the series may have further members that aren't given here. A pair of members is compared in the methods that have both. The methods disagree on it if two put it in opposite orders, each by more than any stated margin, and it's otherwise too close to tell if one is within that margin. Signs are counted likewise. A percentage is null where the mean size is within the margin. Agreement between methods doesn't show that they're right.", "quantities": [{"quantity": "the energy to make the defect, in eV, against half of O₂", "methods_and_checks": ["Each is a shorted, periodic stack at 0 K, relaxed in r²SCAN+rVV10 in VASP from one domain, with interfaces that the learned potential PET-MAD proposed. The other methods are single points on that structure. The electrodes are strained onto the film, by amounts and in cells that can differ between members. An alloy is one ordered arrangement. A stack with an electrode of pure Fe, Co or Ni has collinear spin, and any other has no spin, even if it's magnetic. A defect can trade electrons with the electrodes, and a charged one is then a sheet of charge, which can cost more than a dilute one would. These energies have no measured values to be checked against. Faces of nearly the same energy can have very different barriers, and the search can miss a lower one. Between HfO₂, Hf₀.₅Zr₀.₅O₂ and ZrO₂ on one electrode, beyond the usual shift between those films, 30% of the barriers differed by over 0.25 eV (14% of their mean), and the worst by 2.5 eV, which can reverse the change on switching. So such a difference may come from the face that was found, and not from the film or electrode."], "members": [{"member": "Mo(110)", "note": "There is one in 79 Å², and the emptied site is 6.3 Å above the bottom cation plane. Its cell has 79 Å², with an electrode strained by up to 3%.", "r²SCAN+rVV10": 6.57, "PBEsol": 6.07, "LDA": 6.53, "RPBE": 5.59}, {"member": "Ti-ended TiN(111)", "note": "There is one in 79 Å², and the emptied site is 6.2 Å above the bottom cation plane. Its cell has 79 Å², with an electrode strained by up to 1%.", "r²SCAN+rVV10": 6.56, "PBEsol": 6.09, "LDA": 6.6, "RPBE": 5.49}], "agreement": {"margin": 0.05, "all methods": {"on_each_member's_sign": {"agree": 2, "disagree": 0}, "on_each_pair's_order": {"agree": 0, "disagree": 1}}, "PBEsol against r²SCAN+rVV10": {"on_each_member's_sign": {"agree": 2, "disagree": 0}, "on_each_pair's_order": {"agree": 0, "disagree": 0, "too_close_to_tell": 1}, "mean_difference": -0.485, "mean_absolute_difference_as_percent_of_the_mean_size": 7.4, "mean_absolute_difference_in_changes_between_members_as_percent_of_their_mean_size": null}, "LDA against r²SCAN+rVV10": {"on_each_member's_sign": {"agree": 2, "disagree": 0}, "on_each_pair's_order": {"agree": 0, "disagree": 0, "too_close_to_tell": 1}, "mean_difference": 0.0, "mean_absolute_difference_as_percent_of_the_mean_size": 0.6, "mean_absolute_difference_in_changes_between_members_as_percent_of_their_mean_size": null}, "RPBE against r²SCAN+rVV10": {"on_each_member's_sign": {"agree": 2, "disagree": 0}, "on_each_pair's_order": {"agree": 0, "disagree": 0, "too_close_to_tell": 1}, "mean_difference": -1.02, "mean_absolute_difference_as_percent_of_the_mean_size": 15.6, "mean_absolute_difference_in_changes_between_members_as_percent_of_their_mean_size": null}}}]}